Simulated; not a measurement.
{"formula": "PaPu2F12", "space_group": "C2/m", "property": "plasma frequency and Fermi velocity", "method": {"name": "r²SCAN+U (U = 1 eV on Pu)", "program": "The DFT code and BoltzTraP2 26.3.1", "known_error": "In our tests on 28 metals, its plasma frequencies missed the measured ones by 13% in the median and were mostly too high, most of all in the magnets Fe and FeSn, at 1.7 and 2.6 times the measured."}, "notes": ["BoltzTraP2 interpolated the bands from 340 irreducible k-points. The sums over the Fermi surface are at 300 K, without spin–orbit coupling. The plasma frequency is Drude's, unscreened. All electrons are taken to have one mean free path λ, which isn't calculated. Correlations that make electrons heavier are left out.", "In reality an actinide's 5f bands are much changed by spin–orbit coupling and by correlation, which are left out, so these figures are only a rough guide wherever those bands reach the Fermi level.", "These figures depend on the U, and this method can leave a real Mott insulator metallic.", "These are the figures of the magnetic order that is given, and can change much with that order.", "The remaining notes are on the crystal's structure and ground state.", "Few compounds of Pa have been made, so a missing competing phase is likelier than usual.", "r²SCAN+U can choose the wrong magnetic order, or give one to a crystal that really has none."], "caution": "Some of these results are doubtful; see the notes after them.", "values": {"plasma_frequency_eV": 0.13, "rms_fermi_velocity_1e5_m_per_s": 0.11, "resistivity_times_mean_free_path_1e-16_ohm_m2": 353, "lowest_plasma_frequency_eV": 0.1, "highest_plasma_frequency_eV": 0.15, "resistivity_times_mean_free_path_along_best_axis_1e-16_ohm_m2": 271, "resistivity_times_mean_free_path_along_worst_axis_1e-16_ohm_m2": 576, "spin_polarisation_of_current_percent": 100}, "structure": {"cell": {"a": 13.332, "b": 10.715, "c": 8.353, "beta": 129.14}, "sites": [["Pa", "4g", 0, 0.2187, 0], ["Pu", "4i", 0.1927, 0, 0.8188], ["Pu", "4i", 0.3524, 0, 0.4854], ["F", "2a", 0, 0, 0], ["F", "2c", 0, 0, 0.5], ["F", "4h", 0, 0.3804, 0.5], ["F", "4i", 0.228, 0, 0.5891], ["F", "4i", 0.2921, 0, 0.1576], ["F", "8j", 0.0585, 0.3585, 0.2407], ["F", "8j", 0.0694, 0.1427, 0.8376], ["F", "8j", 0.1738, 0.3385, 0.0845], ["F", "8j", 0.1852, 0.1483, 0.2815]], "relaxed_in": "r²SCAN+U (U = 1 eV on Pu)", "starting_structure": "a guess, made by putting other elements into another crystal's structure, and relaxing or resizing it with learned potentials"}, "ground_state": {"method": "r²SCAN+U", "program": "dft", "energy_above_hull_meV_per_atom": 21, "magnetic_order": "ferromagnetic", "kind_of_order_is_decided_in_this_method": false}, "notes_on_the_results": {"notes": ["The plasma frequency is 0.15 eV at 25° from the normal to the ab plane, 0.13 at 6° from [10−1] and 0.10 along b, with a root mean square of 0.13.", "The resistivity times λ is 271 × 10⁻¹⁶ Ω m² at 21° from the normal to the bc plane, 326 at 10° from [10−1] and 576 along b, with a harmonic mean of 353.", "The mean plasma frequency is 0.13 eV for the majority spin and 0.00 eV for the minority spin, which add in squares. In these sums the two spins have 0.79 and 0.00 states per eV and atom. With one relaxation time, the current's spin polarisation is 100%, in favour of the majority spin.", "A plasma frequency under 0.2 eV may be mostly the k-mesh's noise.", "The remaining notes are on the crystal's structure and ground state.", "The ground state's moments on plutonium are the spins alone, without the orbital moments that spin–orbit coupling brings. The real moments on plutonium, and their order, may be quite different, or they may vanish.", "The magnetic order is undecided, since the lowest states are too close to rank with confidence.", "The ground state's Fermi level lies less than 0.1 eV above a gap of about 1.4 eV, with 2 electrons between them for every 30 atoms, and about 0.1 eV below a gap of about 0.4 eV, with 2 holes between them for every 30 atoms. r²SCAN puts the filled 5f levels of protactinium too high and the empty ones too low, which can close a gap, and then makes its magnetic order unreliable. Such salts are usually insulators, so the real crystal may well have a gap."]}, "run_times": {"this_property": ["r²SCAN+U single point with band energies, 5 runs (30 atoms, 192 k-points, spin-polarised): from 8.9 min (bands at 320 k-points) to 10 min (bands at 340 k-points) on 16 vCPUs (Intel Xeon), summing to 48 min.", "BoltzTraP2, band interpolation and Boltzmann transport, 3 runs (30 atoms, 5 bands): from 2 s (55 irreducible k-points) to 3 s (139 irreducible k-points) on 4 vCPUs, summing to 7 s.", "Together these used 13 vCPU-hours."]}}